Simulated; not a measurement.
{"series": "Adsorption of butyl compounds, BuX, on β-Si₃N₄(0001) with 6.0 F and 6.0 NH per nm²", "what_changes": "the head group X", "about": "These values are gathered from the members' own records, and the series may have further members that aren't given here. A pair of members is compared in the methods that have both. The methods disagree on it if two put it in opposite orders, each by more than any stated margin, and it's otherwise too close to tell if one is within that margin. Signs are counted likewise. A percentage is null where the mean size is within the margin. Agreement between methods doesn't show that they're right.", "quantities": [{"quantity": "adsorption energy, in eV", "methods_and_checks": ["Plane-wave PAW DFT, with one adsorbate in a periodic slab's cell. A learned potential proposed the poses, r²SCAN+rVV10 relaxed the best, and the other functionals took its lowest structure, which they relaxed again on metals and left as it was elsewhere, so another form may be lower in them. Each value is for the lowest structure found in which the adsorbate stays whole, counted from the clean slab and the free adsorbate, and is negative for binding. A member that reacted in every start, or in effect in its lowest structure, is missing. Reactions weren't searched for and no barrier was calculated, so a member with no remark on a lower product may be only metastable too. Members can also differ in their cell, as each one's coverage shows, and unlike surfaces in their slab's thickness and in how fully they're ended."], "members": [{"member": "BuNH2", "note": "0.7 per nm²; hydrogen-bonded; its class is unchecked against measurements", "r²SCAN+rVV10": -0.62, "rev-vdW-DF2": -0.55, "RPBE-D3": -0.55, "HSE06-D3": -0.62, "ωB97M-V": -0.64}, {"member": "BuOH", "note": "0.7 per nm²; hydrogen-bonded; its class is unchecked against measurements", "r²SCAN+rVV10": -0.66, "rev-vdW-DF2": -0.57, "RPBE-D3": -0.58, "HSE06-D3": -0.63, "ωB97M-V": -0.67}, {"member": "BuSH", "note": "0.7 per nm²; hydrogen-bonded; its class is unchecked against measurements", "r²SCAN+rVV10": -0.56, "rev-vdW-DF2": -0.48, "RPBE-D3": -0.5, "HSE06-D3": -0.59, "ωB97M-V": -0.59}], "agreement": {"margin": 0.05, "all methods": {"on_each_member's_sign": {"agree": 3, "disagree": 0}, "on_each_pair's_order": {"agree": 0, "disagree": 0, "too_close_to_tell": 3}}, "rev-vdW-DF2 against r²SCAN+rVV10": {"on_each_member's_sign": {"agree": 3, "disagree": 0}, "on_each_pair's_order": {"agree": 2, "disagree": 0, "too_close_to_tell": 1}, "mean_difference": 0.08, "mean_absolute_difference_as_percent_of_the_mean_size": 13.0, "mean_absolute_difference_in_changes_between_members_as_percent_of_their_mean_size": 20.0}, "RPBE-D3 against r²SCAN+rVV10": {"on_each_member's_sign": {"agree": 3, "disagree": 0}, "on_each_pair's_order": {"agree": 1, "disagree": 0, "too_close_to_tell": 2}, "mean_difference": 0.07, "mean_absolute_difference_as_percent_of_the_mean_size": 11.4, "mean_absolute_difference_in_changes_between_members_as_percent_of_their_mean_size": 20.0}, "HSE06-D3 against r²SCAN+rVV10": {"on_each_member's_sign": {"agree": 3, "disagree": 0}, "on_each_pair's_order": {"agree": 0, "disagree": 0, "too_close_to_tell": 3}, "mean_difference": 0.0, "mean_absolute_difference_as_percent_of_the_mean_size": 3.3, "mean_absolute_difference_in_changes_between_members_as_percent_of_their_mean_size": 60.0}, "ωB97M-V against r²SCAN+rVV10": {"on_each_member's_sign": {"agree": 3, "disagree": 0}, "on_each_pair's_order": {"agree": 1, "disagree": 0, "too_close_to_tell": 2}, "mean_difference": -0.02, "mean_absolute_difference_as_percent_of_the_mean_size": 3.3, "mean_absolute_difference_in_changes_between_members_as_percent_of_their_mean_size": 20.0}}}]}